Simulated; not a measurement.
{"property": "nucleation of a metal on a surface: a small cluster, flat against heaped", "metal": "In", "atoms": 5, "substrate": "monolayer 1T-HfS₂", "series": ["In clusters on monolayer 1T-HfS₂, by the number of atoms", "Clusters of 5 atoms on monolayer 1T-HfS₂, by the metal", "Clusters of 5 In atoms, by the substrate"], "slab": "It's one free-standing layer. Its cell has 48 atoms.", "method": "Plane-wave PAW DFT, with a dipole correction, a 2×2 k-mesh and 0.03 eV of Gaussian smearing, from which the energies are extrapolated to none. r²SCAN+rVV10 (cutoff 450 eV) chose the structures. PBEsol (420 eV) and rev-vdW-DF2 (420 eV) relaxed those again wherever they give a value, with no wider search. Each of these has its own lattice constant. In the DFT code each final energy had a search for lower electronic states with collinear spins, which doesn't try every magnetic order. There is no spin–orbit, zero-point or thermal term, and no vibrations were calculated. The free atom is in each method's lowest state, which needn't be the real atom's.", "search": "The learned potentials PET-MAD-S v1.6.0 and PET-OMat-S v1.0.0 (with D3) and a third one relaxed 530 random, grown and altered starts, and any that split or came within 4.3 Å of its periodic image was dropped. r²SCAN+rVV10 at 450 eV on a 1×1 k-mesh shifted off Γ began to relax 21 of their low structures, and went on with 8, of which 4 had the full settings. A potential also chose some of the relaxations' steps, but every structure here ends on DFT's own forces (at most 0.06 eV/Å, or 0.08 in the other relaxed methods).", "definitions": "A cluster is heaped if an atom sits on top of others, or stands over 1.2 Å above one and clearly further from the slab, so an upright one counts. Any other is called flat, and can be tilted, puckered or even three-dimensional. Either may be a saddle. One under which a bond of the slab has parted counts apart, as reacted. Reactions, alloying and defects weren't searched for. But for their difference, the energies are of the lower of flat and heaped, and a positive binding is a gain.", "known_errors": "This method missed our own marks against measurements. In r²SCAN+rVV10, dimers' binding on metals had a median error of 47% (0.09 eV; always guessing the measured median gives 34%), too strong in 6 of 14, with the right sign in 10 of 11 changes over 0.1 eV. Lone atoms' binding, nearly all on metals, had a median error of 26% (0.53 eV; always guessing the measured median gives 15%), too strong in 21 of 26, with the right sign in 48 of 62 changes over 0.1 eV. Whether the flat cluster of six is the lower gave the observed wetting in 50 of 59 pairs, and wrongly said 'wets' in 9 and 'does not wet' in 0, while guessing that metals alone are wetted gets 50. No nitride, silica or passivated face was among these. A search of twice the effort from another seed, on 25 random pairs of this sort, ended over 0.1 eV lower for 8 of 129 structures and as much higher for 1 (by at most 1.2 eV, or 11% of that one's binding against free atoms). It found 6 forms that the first hadn't, and missed 3. With a denser mesh (and a metal one layer thicker) or a wider sheet, the binding per atom of 12 clusters of four against free atoms moved by at most 0.09 eV (2%). Heaped less flat moved by at most 0.11 eV (10% of its mean size), but for one case whose new search missed the lowest heap, by 2.0 eV.", "doubts": ["Some of these results are doubtful; see the notes after them."], "energies_eV": {"heaped less flat, for the whole cluster (positive if flat is lower)": {"r²SCAN+rVV10": 0.54, "PBEsol": 0.63, "rev-vdW-DF2": 0.79}, "binding per atom, against lone adatoms": {"r²SCAN+rVV10": -0.2, "PBEsol": -0.2, "rev-vdW-DF2": -0.23}, "binding of the last atom, against a lone adatom": {"r²SCAN+rVV10": -0.35, "PBEsol": -0.37, "rev-vdW-DF2": -0.4}, "binding per atom, against free atoms": {"r²SCAN+rVV10": 2.06, "PBEsol": 2.31, "rev-vdW-DF2": 2.11}, "binding against two clusters, of 3 and 2 atoms": {"r²SCAN+rVV10": -0.44, "PBEsol": -0.46}}, "agreement_on_the_sign": {"heaped less flat, for the whole cluster (positive if flat is lower)": "all 3 methods agree", "binding per atom, against lone adatoms": "all 3 methods agree"}, "structures_in_r²SCAN+rVV10": {"surface_cell_ang": [[14.53, 0.0], [7.27, 12.59]], "flat": {"shape": "planar", "raised_atoms": 0, "distances_between_neighbours_ang": [3.65, 3.71, 3.77, 3.8], "each_atom's_nearest_in_the_slab_ang": ["S 2.88, S 2.91, S 2.94", "S 2.82, S 2.82, S 3.01", "S 2.81, S 2.85, S 2.95", "S 2.79, S 2.93, S 2.97", "S 2.81, S 2.84, S 3.00"], "heights_over_the_clean_slab's_highest_atom_but_H_ang": [2.05, 2.03, 2.0, 2.04, 2.02], "largest_move_of_a_slab_atom_but_H_ang": 0.17, "bader_charge_e": 3.07, "atoms'_Hirshfeld_moments_muB": [0.0, 0.0, 0.0, 0.0, 0.0], "moment_of_the_cell_muB": 0.4, "work_function_eV": 3.49, "binding_within_the_cluster_lifted_off_and_frozen_eV": 3.49, "binding_of_that_frozen_cluster_to_the_slab_eV": 6.81, "distance_to_its_periodic_image_ang": 6.1, "atoms_from_its_middle_ang": ["In 1.11 -0.60 0.02", "In 4.83 -0.67 0.00", "In -4.45 2.51 -0.03", "In -0.66 2.59 0.01", "In -0.83 -3.83 -0.01"], "nearest_slab_atoms_ang": ["S 1.04 3.54 -1.99", "S -0.73 -5.81 -1.99", "S -6.16 3.56 -2.00", "S 6.49 0.41 -2.00", "S 4.69 -2.67 -1.99", "S -2.51 -2.70 -2.00", "S -4.36 0.46 -2.02", "S 2.87 0.39 -2.03", "S 1.06 -2.66 -2.03", "S -2.54 3.54 -2.02", "S -0.70 0.44 -2.04"]}, "heaped": {"shape": "three-dimensional", "raised_atoms": 1, "distances_between_neighbours_ang": [3.03, 3.07, 3.21, 3.28, 3.6, 3.61, 3.86], "each_atom's_nearest_in_the_slab_ang": ["S 2.74", "S 2.73, S 2.77", "S 2.79, S 2.83, S 2.86", "S 4.62", "S 2.92, S 2.93, S 3.17"], "heights_over_the_clean_slab's_highest_atom_but_H_ang": [2.33, 2.01, 1.92, 4.31, 2.18], "largest_move_of_a_slab_atom_but_H_ang": 0.18, "bader_charge_e": 2.15, "atoms'_Hirshfeld_moments_muB": [0.0, 0.0, 0.0, 0.0, 0.0], "moment_of_the_cell_muB": 0.1, "work_function_eV": 3.86, "binding_within_the_cluster_lifted_off_and_frozen_eV": 5.78, "binding_of_that_frozen_cluster_to_the_slab_eV": 3.98, "distance_to_its_periodic_image_ang": 7.6, "atoms_from_its_middle_ang": ["In 0.23 -1.13 -0.22", "In 1.26 2.30 -0.54", "In -2.30 1.75 -0.63", "In -0.44 1.31 1.76", "In 1.26 -4.24 -0.37"], "nearest_slab_atoms_ang": ["S 3.04 2.84 -2.53", "S 1.28 -0.25 -2.59", "S -0.52 2.84 -2.59", "S -2.31 -0.27 -2.56", "S -4.11 2.83 -2.53", "S 3.04 -3.42 -2.53", "S -0.50 -3.41 -2.57", "S 1.28 -6.54 -2.55"]}}, "lone_adatom": {"binding_against_the_free_atom_eV": {"r²SCAN+rVV10": 2.26, "PBEsol": 2.51, "rev-vdW-DF2": 2.34}, "in_r²SCAN+rVV10": {"each_atom's_nearest_in_the_slab_ang": ["S 2.89, S 2.89, S 2.89"], "heights_over_the_clean_slab's_highest_atom_but_H_ang": [2.0], "largest_move_of_a_slab_atom_but_H_ang": 0.09, "bader_charge_e": 0.75, "atoms'_Hirshfeld_moments_muB": [0.0], "moment_of_the_cell_muB": 0.0, "work_function_eV": 4.58}}, "free_atom's_unpaired_electrons": {"r²SCAN+rVV10": 1.0, "PBEsol": 1.0, "rev-vdW-DF2": 1.0, "HSE06+D3(BJ)": 1.0}, "clean_slab_in_r²SCAN+rVV10": {"band_edges_from_the_vacuum_on_a_3x3_mesh_through_Gamma_eV": [-6.71, -5.08]}, "other_runs": "Those of the lone adatom, the clean slab and the other references are in this pair's record of two atoms, and each smaller cluster's in its own.", "notes_on_the_results": {"doubts": ["With 4 and 5 In a learned potential gave a lower structure that came too near its periodic image, such as an endless chain, so a larger cell may hold a lower and longer shape.", "The program questioned the state or energy of the lone adatom in HSE06+D3(BJ) (dispersion_reference_change, excitonic_instability), the flat cluster of 4 in HSE06+D3(BJ) (excitonic_instability) and the heaped cluster of 4 in HSE06+D3(BJ) (excitonic_instability)."]}, "run_times": ["relaxations with a learned potential, and not DFT, 5 runs (53 atoms): 2 to 18 s each on one shared H100.", "search for a cluster's structures on the learned potential PET-MAD-S v1.6.0 (53 atoms): 296 s on 8 vCPUs (AMD EPYC).", "search for a cluster's structures on the learned potential PET-OMat-S v1.0.0 (53 atoms): 216 s on 8 vCPUs (AMD EPYC).", "r²SCAN+rVV10 points of a first look at a cluster, in the DFT code, 8 runs (53 atoms): 12 to 23 s each on one H100.", "r²SCAN+rVV10 points of a first look at a cluster (first steps chosen on PET-MAD-S v1.6.0, corrected to them), in the DFT code, 8 runs (53 atoms): 19 to 31 s each on one H100.", "r²SCAN+rVV10 points of a first look at a cluster (first steps chosen on PET-OMat-S v1.0.0, corrected to them), in the DFT code, 5 runs (53 atoms): 17 to 18 s each on one H100.", "r²SCAN+rVV10 points that relax a cluster, in the DFT code, 4 runs (53 atoms): 10 to 19 s each on one H100.", "r²SCAN+rVV10 points that relax a cluster (first steps chosen on PET-OMat-S v1.0.0, corrected to them), in the DFT code, 2 runs (53 atoms): 14 to 41 s each on one H100.", "r²SCAN+rVV10 points that relax a cluster (first steps chosen on PET-MAD-S v1.6.0, corrected to them), in the DFT code (53 atoms): 19 s on one H100.", "r²SCAN+rVV10 points that relax a cluster, with the search for lower states, in the DFT code, 2 runs (53 atoms): 30 to 37 s each on one H100.", "r²SCAN+rVV10 points that relax a cluster, with the search for lower states (first steps chosen on PET-OMat-S v1.0.0, corrected to them), in the DFT code, 2 runs (53 atoms): 38 to 41 s each on one H100.", "PBEsol points that relax a cluster, with the search for lower states, in the DFT code, 2 runs (53 atoms): 17 to 18 s each on one H100.", "rev-vdW-DF2 points that relax a cluster, with the search for lower states, in the DFT code, 2 runs (53 atoms): 20 s each on one H100.", "r²SCAN+rVV10 single points of a cluster lifted off its slab, with the search for lower states, in the DFT code, 2 runs (5 atoms): 16 to 21 s each on one H100."]}